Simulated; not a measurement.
{"property": "local vibrational modes of a defect", "host": "polar orthorhombic HfO₂", "formula": "HfO2", "defect": "Y on a site of Hf paired with an interstitial H", "symbol": "Y_Hf–H_i", "charge": "-2", "space_group_of_the_host": "Pca2_1", "series": ["Local modes of an interstitial H paired with another defect, in polar orthorhombic HfO₂", "Local modes of Y_Hf–H_i in polar orthorhombic HfO₂, by charge", "Local modes of Y_Hf–H_i(-2) across hosts"], "method": "Every value is calculated by DFT, and not measured, in the plane-wave PAW program VASP 6.6.1, and is in the meta-GGA r²SCAN unless it's under another method's name. The cell has 144 sites, on the lattice of r²SCAN in our DFT code, with one mean-value k-point, a cutoff of 500 eV and the PAW files H_GW, Hf_sv_GW, O_GW_new and Y_sv. Its charge has a uniform background, and its forces no correction for that. Each run began with a rough one in PBEsol, from neutral atoms, whose mismatch in charge can set off a BRMIX warning there. The form and spin that it starts from were the lowest at this charge in HSE06, in a search of many sites, shapes and spins in our DFT code, on an earlier build, in which this charge is stable for some Fermi levels. That leaves out states whose carrier spreads into the host's bands. Such a search misses a lower form in about 4% of cases. r²SCAN relaxed that start, and moved the light atom (H#1) by ±0.02 Å along three axes. The other force constants began as the perfect supercell's in r²SCAN, with guessed springs for new bonds. Those that a local mode needs were then calculated, by further moves along it, until at least 95% of it lay along calculated moves. That analysis is by our own code. To compare methods, r²SCAN, the screened hybrid HSE06 and the GGAs PBEsol and RPBE were each set to relax the defect in a cell of 96 sites with one k-point, and to move it there along the highest of those modes, up to three (only the highest of a degenerate set), allowing for a small change in their shape. All keep that one lattice. Each method's own would change its values. There is no dispersion term, spin–orbit coupling, temperature or zero-point expansion of the lattice.", "lab_check": "For modes of H, r²SCAN passed a check against 43 measured lines, mostly stretches, in Si, Ge, III–V and II–VI compounds and oxides. Taking the anharmonic fundamental where one is given, it was 3.3% off on average and 12% at worst, and its changes between defects in one host were 15% off, with the right sign in all 61 that were over 3%. Ten of those stretches have only a harmonic value, which was 5% too high on average. With the same anharmonic shifts, HSE06 was about 4% off (mostly too high), PBEsol 6% (mostly too low) and RPBE 3%. Over both H and heavier atoms, 45 isotope shifts were 4.6% off. Most of the measured lines were read in abstracts, reviews and tables, and no mode in a gap of the host's bands was among them.", "known_error": "Most defects' modes in such crystals differ by under 3% between this cell and a smaller one. But among those for which the smaller was given up, as here, they differed by up to 15%, and no cell larger than this one was tried. Harder PAW files at 950 eV changed 115 defects' modes by 0.5% on average and 7% at most. Moving every atom changed three defects' by at most 0.2%. A mode near a band's edge can count as local in one cell and not in another, and one can be missed if it's weakly localised, above all in a gap, or if it lies mostly on a displaced neighbour. Under 1,000 cm⁻¹ HSE06's values, which come from its forces, are now and then rough. ", "definitions": "A local mode here lies outside the perfect crystal's phonon bands (over 1% above their top, or in a gap and 2.5% clear of them), and has at least 30% of its kinetic energy on the light atoms and their neighbours. The defect's other atoms may have modes of their own, which are given apart, and only where they were calculated and lie over 2% above the bands. The point group is that of the atoms within about 3 Å of the defect, to 0.05 Å. Modes that it makes degenerate are given as one, at their mean, since the cell's shape and its k-points can split them, and can lower the point group too. Wavenumbers are harmonic unless they're called anharmonic, and are for each element's commonest isotope. Whether a mode shows in infrared absorption or Raman scattering isn't calculated. A light atom's force constants and own wavenumbers are with every other atom held, along its three principal axes, and aren't lines of a spectrum. Its quartiles are those of the wavenumbers among which its kinetic energy along that axis is shared once all atoms move. Inside the host's bands these are rough, since they rest mostly on the perfect crystal's force constants, and are no sharp lines. A small v is a vacancy.", "notes": ["A smaller cell, of 96 sites, was tried first and given up. A light atom's bond came out 0.9% off the search's."], "structure_in_r²SCAN": {"shape": "One Y lies on a 7-fold site of Hf, with 7 O at 2.22 to 2.43 Å and 1 H at 2.35 Å. One H lies between the sites, with 2 Hf at 1.99 to 2.07 Å, 5 O at 2.18 to 2.39 Å and 1 Y at 2.35 Å. Those two atoms are 2.35 Å apart. Of the host's other atoms, these have drawn together: O–Hf from 3.25 to 2.31 Å.", "point_group": "C1", "atoms_Å": {"H#1": "0.000 0.000 0.000", "Hf#2": "-0.132 0.318 1.961", "Hf#3": "1.998 0.277 -0.459", "O#4": "0.797 -0.962 -1.783", "O#5": "1.000 1.833 0.786", "O#6": "1.663 -0.691 1.383", "O#7": "-1.757 1.318 0.752", "Y#8": "-0.419 -2.265 -0.451", "O#9": "-1.033 -1.445 1.597"}, "largest_force_left_eV/Å": 0.007}, "electrons_in_r²SCAN": {"net_spin_μB": 0, "least_gap_within_one_spin_at_the_k_point_eV": 4.4, "energies_of_other_net_spins_above_it_unrelaxed_with_96_sites_and_one_k_point_eV": {"2 μB": 4.59}}, "top_of_the_host's_phonon_bands_in_r²SCAN": "786 cm⁻¹, from the force constants of a perfect cell of 144 sites. Those lack the long-range field of the longest longitudinal optical waves, which may lie higher, or in a gap. Without that field a gap among the optical bands can also close, and a mode in it then isn't listed.", "local_modes": [{"r²SCAN_wavenumber_cm⁻¹": 1502, "degeneracy": 1, "lies": "91% above the host's phonon bands", "shares_of_its_kinetic_energy": {"H#1": 0.98}, "moves_for_a_longest_of_1": {"H#1": "-0.11 0.42 0.90"}, "changes_of_bonds_with_those_moves": {"H#1–Hf#2": -0.96, "H#1–Hf#3": 0.25, "H#1–O#4": 0.99, "H#1–O#5": -0.63, "H#1–O#6": -0.34, "H#1–O#7": -0.62, "H#1–Y#8": 0.56, "H#1–O#9": -0.4}, "isotopes_in_r²SCAN": [{"change": "D in place of H at H#1", "wavenumber_cm⁻¹": 1075, "shift_cm⁻¹": -427.2, "ratio_of_H's_to_D's": 1.398}], "by_method_with_96_sites_and_one_k_point_cm⁻¹": {"r²SCAN": 1504, "HSE06": 1495, "PBEsol": 1450, "RPBE": 1496}, "methods'_range_as_%_of_their_mean": 3.7}, {"r²SCAN_wavenumber_cm⁻¹": 1241, "degeneracy": 1, "lies": "58% above the host's phonon bands", "shares_of_its_kinetic_energy": {"H#1": 0.95}, "moves_for_a_longest_of_1": {"H#1": "-0.99 -0.16 -0.04"}, "changes_of_bonds_with_those_moves": {"H#1–Hf#3": 0.97, "H#1–O#4": 0.26, "H#1–O#5": 0.61, "H#1–O#6": 0.73, "H#1–O#7": -0.66, "H#1–Y#8": -0.34, "H#1–O#9": -0.52}, "isotopes_in_r²SCAN": [{"change": "D in place of H at H#1", "wavenumber_cm⁻¹": 904, "shift_cm⁻¹": -336.8, "ratio_of_H's_to_D's": 1.373}], "by_method_with_96_sites_and_one_k_point_cm⁻¹": {"r²SCAN": 1260, "HSE06": 1261, "PBEsol": 1221, "RPBE": 1244}, "methods'_range_as_%_of_their_mean": 3.2}, {"r²SCAN_wavenumber_cm⁻¹": 1135, "degeneracy": 1, "lies": "44% above the host's phonon bands", "shares_of_its_kinetic_energy": {"H#1": 0.93, "O#5": 0.03}, "moves_for_a_longest_of_1": {"H#1": "-0.13 0.89 -0.44"}, "changes_of_bonds_with_those_moves": {"H#1–Hf#2": 0.28, "H#1–O#5": -0.56, "H#1–O#6": 0.67, "H#1–O#7": -0.48, "H#1–Y#8": 0.75, "H#1–O#9": 0.8}, "isotopes_in_r²SCAN": [{"change": "D in place of H at H#1", "wavenumber_cm⁻¹": 844, "shift_cm⁻¹": -290.8, "ratio_of_H's_to_D's": 1.344}], "by_method_with_96_sites_and_one_k_point_cm⁻¹": {"r²SCAN": 1134, "HSE06": 1135, "PBEsol": 1074, "RPBE": 1090}, "methods'_range_as_%_of_their_mean": 5.6}], "light_atoms_in_r²SCAN": [{"atom": "H#1", "neighbours_Å": {"Hf#2": 1.991, "Hf#3": 2.069, "O#4": 2.178, "O#5": 2.231, "O#6": 2.271, "O#7": 2.322, "Y#8": 2.347, "O#9": 2.388}, "principal_axes": [{"axis": "-0.10 0.42 0.90", "force_constant_eV/Å²": 8.21, "own_wavenumber_cm⁻¹": 1488, "quartiles_cm⁻¹": [1500, 1500, 1500]}, {"axis": "0.99 0.14 0.05", "force_constant_eV/Å²": 5.49, "own_wavenumber_cm⁻¹": 1217, "quartiles_cm⁻¹": [1240, 1240, 1240]}, {"axis": "0.11 -0.90 0.43", "force_constant_eV/Å²": 4.5, "own_wavenumber_cm⁻¹": 1102, "quartiles_cm⁻¹": [1140, 1140, 1140]}], "harmonic_zero_point_energy_saved_by_D_meV": 68}], "bonds_by_method_with_96_sites_and_one_k_point_Å": {"mean from H#1 to Hf#2 and Hf#3": {"r²SCAN": 2.022, "HSE06": 2.024, "PBEsol": 2.031, "RPBE": 2.023}}, "host_crystal": {"primitive_cell_Å": ["0.0000 5.0301 0.0000", "0.0000 0.0000 5.0588", "5.2461 0.0000 0.0000"], "supercell_matrices": {"144 sites": [[-2, 1, -1], [1, -2, -1], [-1, -2, 1]], "96 sites": [[0, 0, 2], [1, 2, 0], [-2, 0, 1]]}}, "run_times": ["r²SCAN relaxation, force constants and local modes, in VASP, in the small cell (97 atoms): 3,489 s on 16 vCPUs (AMD EPYC).", "r²SCAN relaxation, force constants and local modes, in VASP, in the main cell (145 atoms): 5,376 s on 32 vCPUs (Intel Xeon).", "r²SCAN relaxation and displacements, in VASP, in the small cell (97 atoms): 2,110 s on 16 vCPUs (Intel Xeon).", "HSE06 relaxation and displacements, in VASP, in the small cell (97 atoms): 5,134 s on 32 vCPUs (AMD EPYC).", "PBEsol relaxation and displacements, in VASP, in the small cell (97 atoms): 1,348 s on 16 vCPUs (AMD EPYC).", "RPBE relaxation and displacements, in VASP, in the small cell (97 atoms): 942 s on 16 vCPUs (AMD EPYC).", "r²SCAN single point at another spin, in VASP, in the small cell (97 atoms): 257 s on 32 vCPUs (AMD EPYC)."]}